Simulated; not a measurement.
{"material": "amorphous Al₆₈Ta₂₅Si₇ oxide", "family": "silicate, aluminate and oxynitride glasses", "design": {"Al": 68, "Mg": 0, "Sr": 0, "La": 0, "Y": 0, "Sc": 0, "Ta": 25, "Ti": 0, "nitrogen": 0}, "nominal_atomic_percent": {"Al": 24.42, "Ta": 8.98, "Si": 2.51, "O": 64.09}, "method": "One small cell of this glass, which a learned potential quenched from the melt. r²SCAN in the DFT code relaxed the atoms without spin, in a cell whose volume the potential had set, and HSE06 was run on the result. A gap lies between a cell's highest filled and lowest empty levels at Γ, so tail and defect states count. The formation energy is from the elements' crystals and O₂ and N₂ molecules, with no correction. The quench is many orders of magnitude faster than any real melt's, and the glass has no hydrogen or pores, so a deposited film may be denser or lighter. This composition may crystallise or unmix when it is really melted.", "check_against_measurements": "None of these values has been checked against measurements.", "atoms_in_the_cell": {"Al": 19, "O": 50, "Si": 2, "Ta": 7}, "shows_crystalline_order": false, "formation_energy_ev_per_atom": -3.049, "r2scan_gap_ev": 3.774, "hse06_gap_ev": 4.933, "relaxation": {"converged": true, "steps": 8, "energy_change_ev": -0.185, "largest_force_left_ev_per_angstrom": 0.055}, "structure_from_the_learned_potential": {"cubic_cell_side_angstrom": 9.994, "positions_angstrom": {"Al": [[8.969, 4.714, 6.239], [5.972, 1.65, 2.439], [2.788, 5.686, 8.166], [7.243, 5.843, 3.799], [8.192, 2.208, 7.645], [4.842, 5.66, 5.716], [7.601, 3.945, 1.274], [5.16, 5.971, 9.75], [2.785, 9.26, 1.93], [9.815, 4.269, 9.296], [8.942, 6.579, 1.3], [2.428, 2.877, 9.326], [3.334, 3.579, 2.27], [4.32, 6.715, 2.813], [8.501, 7.878, 5.714], [3.123, 8.706, 9.319], [1.507, 5.449, 2.908], [7.881, 2.695, 4.28], [9.634, 6.936, 8.247]], "O": [[6.269, 4.446, 0.16], [4.352, 4.721, 8.613], [1.561, 3.589, 2.567], [8.653, 2.07, 5.928], [3.282, 8.064, 3.079], [7.951, 8.006, 1.239], [9.358, 8.498, 8.859], [8.796, 6.387, 6.779], [9.673, 2.108, 3.821], [5.453, 6.07, 4.042], [4.092, 1.428, 5.63], [6.367, 1.817, 4.525], [9.239, 5.909, 9.607], [6.182, 9.911, 2.355], [3.557, 3.261, 0.6], [1.578, 4.345, 8.815], [4.938, 3.928, 5.575], [1.689, 8.872, 0.55], [1.314, 6.758, 7.681], [3.533, 6.945, 9.225], [1.989, 0.784, 2.524], [2.812, 8.947, 5.755], [7.43, 8.956, 6.61], [4.127, 9.306, 0.691], [0.509, 6.307, 1.885], [6.547, 9.563, 9.285], [5.762, 1.948, 0.696], [1.893, 9.79, 8.319], [8.858, 3.869, 7.841], [0.441, 3.917, 5.639], [5.297, 6.896, 1.366], [3.232, 6.005, 6.401], [4.285, 9.26, 7.839], [9.211, 3.405, 0.714], [7.336, 2.808, 2.569], [6.343, 7.103, 9.106], [0.185, 8.385, 5.806], [1.299, 1.846, 0.121], [3.573, 2.053, 8.256], [8.018, 7.279, 4.219], [7.827, 5.447, 2.165], [7.832, 4.442, 4.854], [1.38, 6.185, 4.48], [6.496, 2.381, 7.964], [9.461, 0.524, 1.283], [9.256, 1.179, 8.496], [4.464, 2.594, 3.212], [5.703, 6.865, 6.623], [1.373, 1.421, 6.033], [3.287, 5.301, 2.616]], "Si": [[0.234, 2.348, 5.403], [4.944, 2.526, 4.844]], "Ta": [[0.594, 1.887, 1.988], [1.756, 7.379, 5.819], [5.247, 2.945, 9.223], [6.252, 8.696, 0.932], [0.216, 9.97, 9.555], [6.042, 8.383, 7.718], [2.942, 0.546, 6.824]]}}, "structure_relaxed_by_dft": {"cubic_cell_side_angstrom": 9.994, "positions_angstrom": {"Al": [[8.968, 4.727, 6.24], [5.993, 1.626, 2.427], [2.775, 5.688, 8.138], [7.253, 5.85, 3.796], [8.188, 2.209, 7.654], [4.847, 5.677, 5.737], [7.61, 3.945, 1.266], [5.121, 5.992, 9.724], [2.786, 9.204, 1.935], [9.796, 4.278, 9.291], [8.952, 6.575, 1.297], [2.43, 2.887, 9.361], [3.339, 3.581, 2.279], [4.336, 6.71, 2.826], [8.488, 7.888, 5.709], [3.099, 8.713, 9.35], [1.509, 5.438, 2.878], [7.894, 2.685, 4.287], [9.617, 6.949, 8.232]], "O": [[6.258, 4.441, 0.155], [4.351, 4.738, 8.595], [1.564, 3.576, 2.555], [8.649, 2.047, 5.936], [3.254, 8.021, 3.104], [7.941, 7.987, 1.25], [9.387, 8.518, 8.855], [8.754, 6.397, 6.779], [9.695, 2.12, 3.837], [5.466, 6.075, 4.06], [4.078, 1.441, 5.619], [6.377, 1.804, 4.542], [9.213, 5.92, 9.582], [6.191, 9.898, 2.331], [3.58, 3.299, 0.609], [1.564, 4.331, 8.828], [4.953, 3.934, 5.576], [1.669, 8.886, 0.57], [1.283, 6.727, 7.626], [3.486, 6.959, 9.203], [1.998, 0.745, 2.566], [2.808, 8.959, 5.733], [7.455, 8.98, 6.632], [4.132, 9.262, 0.708], [0.54, 6.297, 1.829], [6.569, 9.586, 9.288], [5.757, 1.948, 0.678], [1.898, 9.799, 8.326], [8.837, 3.875, 7.832], [0.446, 3.901, 5.685], [5.284, 6.874, 1.361], [3.22, 6.015, 6.374], [4.304, 9.32, 7.82], [9.203, 3.407, 0.698], [7.349, 2.79, 2.563], [6.292, 7.167, 9.127], [0.18, 8.368, 5.802], [1.337, 1.824, 0.178], [3.569, 2.073, 8.282], [8.024, 7.284, 4.215], [7.839, 5.434, 2.169], [7.847, 4.436, 4.844], [1.316, 6.181, 4.445], [6.492, 2.393, 7.964], [9.485, 0.505, 1.289], [9.285, 1.216, 8.511], [4.488, 2.59, 3.212], [5.682, 6.912, 6.638], [1.373, 1.404, 6.06], [3.299, 5.296, 2.64]], "Si": [[0.23, 2.335, 5.437], [4.966, 2.533, 4.847]], "Ta": [[0.615, 1.829, 2.013], [1.742, 7.366, 5.771], [5.238, 2.951, 9.223], [6.255, 8.678, 0.899], [0.247, 9.984, 9.542], [6.047, 8.427, 7.709], [2.964, 0.508, 6.804]]}}, "run_times": ["a learned potential's quench at 7 K/ps in LAMMPS, 4 melts to a run, 4 runs (401 atoms): 5,173 to 5,229 s each on 4 vCPUs (AMD EPYC).", "a learned potential's quench of 6 small cells in LAMMPS (78 atoms): 255 s on 4 vCPUs (AMD EPYC).", "r²SCAN relaxation, 6 runs (78 atoms): 30 to 70 s each on 16 vCPUs (AMD EPYC, Intel Xeon).", "r²SCAN single point, 6 runs (78 atoms): 7 to 11 s each on 16 vCPUs (AMD EPYC, Intel Xeon).", "HSE06 single point, 6 runs (78 atoms): 13 to 23 s each on 16 vCPUs (AMD EPYC)."]}